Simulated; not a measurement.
{"property": "how strain changes a point defect's energies", "host": "SiGe ordered as zinc blende", "formula": "SiGe", "defect": "P on a site of Ge paired with a vacancy of Si", "symbol": "P_Ge–v_Si", "method": "Plane-wave PAW DFT, in a supercell of 256 sites with one k-point away from Γ, Gaussian smearing of 0.01 eV and no symmetry, at 0 K and without vibrations, dispersion or spin–orbit coupling. Each charge starts from its own lowest site, structure and spin, which a search of many sites, rebonded shapes and random moves had found in r²SCAN and HSE06, without strain and with an older build. Other low shapes or spins were tried again here, and any that came lower was taken. HSE06 relaxed the atoms to 0.005 eV/Å without strain, and to 0.01 at each strain of the series. DD-r²SCAN and r²SCAN each moved the atoms again, without strain. Each method has its own lattice and elastic constants, and its cutoff's middle is 390 eV in HSE06, 450 eV in DD-r²SCAN and 450 eV in r²SCAN. DD-r²SCAN is a dielectric-dependent global hybrid on r²SCAN, whose 7.7% of exact exchange is the inverse of r²SCAN's optical permittivity. G₀W₀ gives only the slope of the host's gap, on r²SCAN's orbitals and lattice and among 6×6×6 k-points. Each relaxed cell was searched for lower electronic states, with an open shell's net spin held. A strained one starts from the unstrained structure and magnetic order, so another form may come lower under strain. Dipoles come from the stress less the perfect supercell's, averaged over the defect's own symmetry. Charged formation energies have Kumagai and Oba's correction, with r²SCAN's static permittivity and its slope in the strain. Their dipoles take the band edge's own slope, in place of the program's estimated offset.", "known_error": "Against measurements, and as a share of their mean size, HSE06 missed the volumes of 12 dopants in Si, Ge, GaAs and diamond by 20% on average, the pressure shifts of 16 levels in Si, Ge, GaAs and InP by 19%, and the traceless dipoles of 6 defects in Si and diamond by 26%, with every clear sign right. Most of those levels' shifts are largely the band's own. No other host was checked, and so no oxide or nitride.", "definitions": "Strain and stress are positive in tension. The conventional cell's a lies along x and its b in the plane of x and y, and tensors are listed as xx, yy, zz, yz, xz and xy. The elastic dipole is minus the formation energy's slope in the strain, with the atoms' chemical potentials fixed. The relaxation volume is that energy's slope in the pressure, where 1 Å³ is 6.24 meV/GPa. It's the crystal's change of volume at a fixed number of sites. An atom's listed neighbours are only its nearest, and may leave out bonds that are over about a tenth longer. So these volumes and the series leave out the new site that a vacancy's atom may take elsewhere, which its formation volume and enthalpy would include. A charged defect's values depend on where its electrons go, and have the Fermi level tied to the valence band's top unless they name the conduction band. Where a strain splits either edge, dipoles and slopes take its mean, while the series takes the highest valence state and the lowest conduction one. Under biaxial strain the crystal is a film on the named plane with a free face, and under uniaxial stress a bar along the named direction with free sides, both by linear elasticity. Slopes are for the printed orientation under each equivalent plane or direction. The series takes at each sign the one that lowers the energy most, as if the defect could turn. Each charge is oriented and turned by itself, so the difference of two charges' printed slopes needn't be a level's.", "notes": ["At the charge -1: Another spin lay close in the search, so the spin is uncertain.", "By the search it can also take the charge -2, at which it wasn't strained.", "At a biaxial strain of -1% in HSE06, the charge +1 may have changed its form, as an atom moved 0.29 Å and its energy is 22 meV lower than the stresses account for.", "At a biaxial strain of +2% in HSE06, the charge +1 may have changed its form, as an atom moved 0.35 Å.", "At a uniaxial strain of -1% in HSE06, the charge +1 may have changed its form, as an atom moved 0.31 Å and its energy is 17 meV lower than the stresses account for."], "host_crystal": {"space_group": "F-43m", "a_b_c_Å": {"HSE06": [5.551, 5.551, 5.551], "DD-r²SCAN": [5.539, 5.539, 5.539], "r²SCAN": [5.547, 5.547, 5.547]}, "volume_per_atom_Å3": {"HSE06": 21.38, "DD-r²SCAN": 21.24, "r²SCAN": 21.33}, "bulk_modulus_GPa": {"HSE06": 85, "DD-r²SCAN": 87, "r²SCAN": 84}, "elastic_constants_in_HSE06_GPa": {"C11": 150, "C12": 53, "C44": 76}, "band_gap_eV": {"HSE06": 1.1, "DD-r²SCAN": 1.08, "r²SCAN": 0.77}, "gap_under_pressure_meV_per_GPa": {"HSE06": -17.6, "DD-r²SCAN": -16.5, "r²SCAN": -17.5, "G₀W₀": -11.4}, "dipole_to_add_per_unit_charge_for_the_conduction_band_in_HSE06_eV": [-1.5, -1.5, -1.5, 0.0, 0.0, 0.0]}, "states": [{"charge": 1, "net_spin_μB": 0, "structure_in_HSE06": {"point_group_within_0.04_Å": "m", "in_words": "One P has 3 Si at 2.30 Å, and lies on a site of Ge, which in the perfect crystal has 4 neighbours at a mean 2.40 Å. A site of Si, which in the perfect crystal has 4 neighbours at a mean 2.40 Å, is empty, with 3 Ge at 2.26 to 2.35 Å and 1 P at 2.39 Å from its middle.", "nearest_atoms_Å": ["P -0.69 -0.69 0.69", "Ge 2.06 -0.52 -2.02", "Ge 2.06 2.02 0.52", "Si -2.06 0.55 2.06", "Si -2.06 -2.06 -0.55", "Si 0.56 -2.06 2.06", "Ge -0.59 2.09 -2.09"]}, "Bader_charges_and_volumes_in_HSE06": "P -1.47 e and 31.0 Å³; the perfect host's Ge -0.29 e and 23.2 Å³; the perfect host's Si +0.29 e and 19.6 Å³", "elastic_dipole_eV": {"HSE06": [-6.7, -7.6, -7.6, -6.6, -6.2, 6.2], "DD-r²SCAN": [-7.2, -7.2, -7.2, -6.4, -6.4, 6.4], "r²SCAN": [-7.2, -7.2, -7.2, -6.2, -6.2, 6.2]}, "relaxation_volume_Å3": {"HSE06": -13.7, "DD-r²SCAN": -13.3, "r²SCAN": -13.6}, "relaxation_volume_with_the_Fermi_level_at_the_conduction_band_Å3": {"HSE06": -16.5, "DD-r²SCAN": -16.0, "r²SCAN": -16.4}, "slopes_of_the_formation_energy": {"meV_per_%_of_biaxial_strain": {"(0 0 1), (0 1 0)": {"HSE06": 89, "DD-r²SCAN": 93, "r²SCAN": 93}, "(1 0 0)": {"HSE06": 105, "DD-r²SCAN": 93, "r²SCAN": 93}}, "meV_per_%_of_strain_under_uniaxial_stress": {"[1 1 0], [1 0 -1]": {"HSE06": -21, "DD-r²SCAN": -21, "r²SCAN": -20}, "[1 -1 0], [1 0 1]": {"HSE06": 107, "DD-r²SCAN": 111, "r²SCAN": 110}, "[0 1 1]": {"HSE06": 119, "DD-r²SCAN": 111, "r²SCAN": 110}, "[0 1 -1]": {"HSE06": -18, "DD-r²SCAN": -21, "r²SCAN": -20}}}}, {"charge": 0, "net_spin_μB": 1, "structure_in_HSE06": {"point_group_within_0.04_Å": "m", "in_words": "One P has 3 Si at 2.30 Å, and lies on a site of Ge, which in the perfect crystal has 4 neighbours at a mean 2.40 Å. A site of Si, which in the perfect crystal has 4 neighbours at a mean 2.40 Å, is empty, with 2 Ge at 2.09 Å, 1 Ge at 2.37 Å and 1 P at 2.39 Å from its middle. The host's other largest moves are Ge by 0.39 Å and Ge by 0.39 Å. The largest moments, in μB, are 0.43 on Ge.", "nearest_atoms_Å": ["P 0.69 0.69 0.70", "Ge 0.40 -1.82 -2.08", "Ge -1.83 0.40 -2.08", "Si -0.56 2.05 2.06", "Si 2.05 -0.56 2.06", "Si 2.05 2.05 -0.57", "Ge -2.07 -2.07 0.65"]}, "Bader_charges_and_volumes_in_HSE06": "P -1.48 e and 30.5 Å³", "elastic_dipole_eV": {"HSE06": [-12.0, -12.0, -4.6, 3.2, 3.2, 9.8], "DD-r²SCAN": [-11.4, -11.4, -4.3, 3.3, 3.3, 9.5], "r²SCAN": [-10.9, -10.9, -4.5, 3.3, 3.3, 9.0]}, "relaxation_volume_Å3": {"HSE06": -18.0, "DD-r²SCAN": -16.7, "r²SCAN": -16.6}, "slopes_of_the_formation_energy": {"meV_per_%_of_biaxial_strain": {"(0 0 1)": {"HSE06": 207, "DD-r²SCAN": 198, "r²SCAN": 186}, "(0 1 0), (1 0 0)": {"HSE06": 81, "DD-r²SCAN": 77, "r²SCAN": 78}}, "meV_per_%_of_strain_under_uniaxial_stress": {"[1 1 0]": {"HSE06": -3, "DD-r²SCAN": -3, "r²SCAN": -3}, "[1 -1 0]": {"HSE06": 202, "DD-r²SCAN": 194, "r²SCAN": 183}, "[1 0 -1], [0 1 -1]": {"HSE06": 73, "DD-r²SCAN": 71, "r²SCAN": 72}, "[0 1 1], [1 0 1]": {"HSE06": 5, "DD-r²SCAN": 3, "r²SCAN": 3}}}}, {"charge": -1, "net_spin_μB": 2, "structure_in_HSE06": {"point_group_within_0.04_Å": "3m", "in_words": "One P has 3 Si at 2.30 Å, and lies on a site of Ge, which in the perfect crystal has 4 neighbours at a mean 2.40 Å. A site of Si, which in the perfect crystal has 4 neighbours at a mean 2.40 Å, is empty, with 3 Ge at 2.14 Å and 1 P at 2.38 Å from its middle. The largest moments, in μB, are 0.30 on Ge, 0.30 on Ge and 0.30 on Ge.", "nearest_atoms_Å": ["P 0.69 0.69 0.69", "Ge -1.95 0.48 -1.95", "Ge -1.95 -1.95 0.48", "Ge 0.49 -1.95 -1.95", "Si -0.57 2.05 2.05", "Si 2.05 -0.57 2.05", "Si 2.05 2.05 -0.57"]}, "Bader_charges_and_volumes_in_HSE06": "P -1.46 e and 30.0 Å³", "elastic_dipole_eV": {"HSE06": [-9.5, -9.5, -9.5, 4.0, 4.0, 4.0], "DD-r²SCAN": [-9.1, -9.1, -9.1, 4.0, 4.0, 4.0], "r²SCAN": [-9.0, -9.0, -9.0, 3.9, 3.9, 3.9]}, "relaxation_volume_Å3": {"HSE06": -17.8, "DD-r²SCAN": -16.8, "r²SCAN": -17.1}, "relaxation_volume_with_the_Fermi_level_at_the_conduction_band_Å3": {"HSE06": -15.0, "DD-r²SCAN": -14.1, "r²SCAN": -14.3}, "slopes_of_the_formation_energy": {"meV_per_%_of_biaxial_strain": {"(0 0 1), (0 1 0), (1 0 0)": {"HSE06": 122, "DD-r²SCAN": 118, "r²SCAN": 117}}, "meV_per_%_of_strain_under_uniaxial_stress": {"[1 1 0], [0 1 1], [1 0 1]": {"HSE06": 17, "DD-r²SCAN": 16, "r²SCAN": 16}, "[1 -1 0], [1 0 -1], [0 1 -1]": {"HSE06": 100, "DD-r²SCAN": 98, "r²SCAN": 97}}}}], "levels": [{"transition": "(+1/0)", "notes": ["In r²SCAN it lies outside the gap."], "above_the_valence_band_eV": {"HSE06": 0.13, "DD-r²SCAN": 0.09, "r²SCAN": -0.01}, "growth_of_its_distance_from_the_valence_band_meV_per_GPa": {"HSE06": -26, "DD-r²SCAN": -21, "r²SCAN": -19}, "growth_of_its_distance_from_the_conduction_band_meV_per_GPa": {"HSE06": 9, "DD-r²SCAN": 4, "r²SCAN": 1}}, {"transition": "(0/-1)", "above_the_valence_band_eV": {"HSE06": 0.48, "DD-r²SCAN": 0.42, "r²SCAN": 0.29}, "growth_of_its_distance_from_the_valence_band_meV_per_GPa": {"HSE06": 1, "DD-r²SCAN": -1, "r²SCAN": -3}, "growth_of_its_distance_from_the_conduction_band_meV_per_GPa": {"HSE06": -19, "DD-r²SCAN": -16, "r²SCAN": -15}}], "agreement_of_the_methods": "Each of the defect's volumes and slopes has 3 methods. Of the 21 that aren't close to zero, they agree on every sign, and their range is a median 7% of the largest size. They agree on the order of the charges' volumes.", "series_in_HSE06": {"hydrostatic_pressure": {"volume_change_%": [-1.5, 0.0, 1.5], "pressure_GPa": [1.32, 0.0, -1.23], "band_gap_eV": [1.074, 1.096, 1.118], "charge_+1": {"change_in_formation_energy_meV": [-124, 0, 97], "the_same_at_the_conduction_band_meV": [-146, 0, 119], "mean_distance_from_P_to_its_3_nearest_Si_Å": [2.292, 2.3, 2.309], "mean_distance_from_an_empty_site_of_Si_to_its_neighbours_Å": [2.257, 2.316, 2.373]}, "charge_0": {"change_in_formation_energy_meV": [-156, 0, 131], "mean_distance_from_P_to_its_3_nearest_Si_Å": [2.291, 2.299, 2.307], "mean_distance_from_an_empty_site_of_Si_to_its_neighbours_Å": [2.193, 2.237, 2.282]}, "charge_-1": {"change_in_formation_energy_meV": [-154, 0, 131], "mean_distance_from_P_to_its_3_nearest_Si_Å": [2.29, 2.298, 2.306], "mean_distance_from_an_empty_site_of_Si_to_its_neighbours_Å": [2.158, 2.199, 2.239]}, "(+1/0)_above_the_valence_band_eV": [0.1, 0.132, 0.166], "(0/-1)_above_the_valence_band_eV": [0.48, 0.478, 0.478]}, "biaxial_strain_on_(0 0 1)_unless_another_is_named": {"strain_%": [-2.0, -1.0, 0.0, 1.0, 2.0], "stress_GPa": [-3.53, -1.71, 0.0, 1.6, 3.09], "volume_change_per_unit_strain": 1.29, "band_gap_eV": [0.855, 0.977, 1.096, 0.923, 0.755], "rise_of_the_valence_top_beyond_its_mean_slope_meV": [99, 47, 0, 88, 174], "what_spin–orbit_coupling_would_add_to_that_rise_meV": [1, 0, 0, -29, -40], "charge_+1": {"plane": ["(1 0 0)", "(1 0 0)", null, "(0 0 1)", "(0 0 1)"], "change_in_formation_energy_meV": [-346, -138, 0, 139, 237], "the_same_at_the_conduction_band_meV": [-588, -257, 0, -35, -104], "mean_distance_from_P_to_its_3_nearest_Si_Å": [2.289, 2.294, 2.3, 2.307, 2.315], "mean_distance_from_an_empty_site_of_Si_to_its_neighbours_Å": [2.25, 2.284, 2.316, 2.367, 2.408]}, "charge_0": {"plane": ["(0 0 1)", "(0 0 1)", null, "(0 1 0)", "(0 1 0)"], "change_in_formation_energy_meV": [-517, -233, 0, 63, 95], "mean_distance_from_P_to_its_3_nearest_Si_Å": [2.287, 2.293, 2.299, 2.307, 2.314], "mean_distance_from_an_empty_site_of_Si_to_its_neighbours_Å": [2.172, 2.2, 2.237, 2.273, 2.314]}, "charge_-1": {"change_in_formation_energy_meV": [-438, -193, 0, 14, -8], "mean_distance_from_P_to_its_3_nearest_Si_Å": [2.286, 2.291, 2.298, 2.305, 2.313], "mean_distance_from_an_empty_site_of_Si_to_its_neighbours_Å": [2.136, 2.166, 2.199, 2.235, 2.274]}, "(+1/0)_above_the_valence_band_eV": [-0.039, 0.037, 0.132, 0.057, -0.01], "notes": ["At -2% and +2%, (+1/0) lies in the valence band, so the charge +1 isn't stable in the gap there, though the supercell holds it."], "(0/-1)_above_the_valence_band_eV": [0.558, 0.519, 0.478, 0.429, 0.375]}, "uniaxial_stress_along_[1 1 0]_unless_another_is_named": {"strain_%": [-1.0, 0.0, 1.0], "stress_GPa": [-1.62, 0.0, 1.55], "volume_change_per_unit_strain": 0.62, "band_gap_eV": [0.991, 1.096, 1.006], "rise_of_the_valence_top_beyond_its_mean_slope_meV": [71, 0, 42], "what_spin–orbit_coupling_would_add_to_that_rise_meV": [-24, 0, -8], "charge_+1": {"direction": ["[0 1 1]", null, "[1 1 0]"], "change_in_formation_energy_meV": [-97, 0, 13], "the_same_at_the_conduction_band_meV": [-203, 0, -77], "mean_distance_from_P_to_its_3_nearest_Si_Å": [2.295, 2.3, 2.301], "mean_distance_from_an_empty_site_of_Si_to_its_neighbours_Å": [2.306, 2.316, 2.335]}, "charge_0": {"direction": ["[1 -1 0]", null, "[1 1 0]"], "change_in_formation_energy_meV": [-215, 0, -10], "mean_distance_from_P_to_its_3_nearest_Si_Å": [2.293, 2.299, 2.299], "mean_distance_from_an_empty_site_of_Si_to_its_neighbours_Å": [2.22, 2.237, 2.254]}, "charge_-1": {"direction": ["[1 -1 0]", null, "[1 1 0]"], "change_in_formation_energy_meV": [-182, 0, -31], "mean_distance_from_P_to_its_3_nearest_Si_Å": [2.292, 2.298, 2.299], "mean_distance_from_an_empty_site_of_Si_to_its_neighbours_Å": [2.182, 2.199, 2.214]}, "(+1/0)_above_the_valence_band_eV": [0.014, 0.132, 0.109], "(0/-1)_above_the_valence_band_eV": [0.512, 0.478, 0.457]}}, "run_times": ["r²SCAN relaxation and search for lower states of the perfect supercell, in the DFT code (256 atoms): 131 s on 32 vCPUs (AMD EPYC).", "r²SCAN relaxation, in the DFT code, 10 runs (255 atoms): 99 to 1,262 s each on 16 vCPUs (AMD EPYC, AMD EPYC 9755, Intel Xeon).", "HSE06 relaxation and search for lower states of the perfect supercell, in the DFT code (256 atoms): 55 s on one H200.", "HSE06 relaxation and search for lower states, in the DFT code, 3 runs (255 atoms): 3,456 to 3,784 s each on 32 vCPUs (AMD EPYC 9755, Intel Xeon).", "HSE06 relaxations and searches for lower states under strain of the perfect supercell, in the DFT code, 6 runs (256 atoms): 92 to 180 s each on one H200.", "HSE06 relaxations and searches for lower states under strain, in the DFT code, 2 runs (255 atoms): 15,562 to 16,112 s each on 32 vCPUs (AMD EPYC, Intel Xeon).", "HSE06 relaxation and search for lower states, in the DFT code (255 atoms): 76 s on one H100.", "HSE06 relaxations and searches for lower states under strain of the perfect supercell, in the DFT code (256 atoms): 205 s on one H100.", "HSE06 relaxation, in the DFT code (255 atoms): 1,143 s on 32 vCPUs (AMD EPYC 9755).", "HSE06 relaxation, in the DFT code (255 atoms): 714 s on 16 vCPUs (Intel Xeon).", "HSE06 relaxations and searches for lower states under strain, in the DFT code (255 atoms): 510 s on one H100.", "DD-r²SCAN relaxation and search for lower states of the perfect supercell, in the DFT code (256 atoms): 74 s on one H200.", "DD-r²SCAN relaxation and search for lower states, in the DFT code, 3 runs (255 atoms): 78 to 102 s each on one H100.", "r²SCAN relaxation and search for lower states, in the DFT code, 3 runs (255 atoms): 276 to 371 s each on 32 vCPUs (AMD EPYC)."]}